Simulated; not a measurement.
{"material": "R-3m Pt₃Te₄(0001) on R-3m MgCN₂(01-12)", "family": "metals on semiconductors and insulators", "design": {"substrate": "MgCN2", "film": "Pt3Te4", "fit": 1}, "method": "One abrupt interface between two stoichiometric slabs in vacuum, at 0 K, with the film strained to the substrate. Indices are on the axes of each space group's standard setting. Each crystal was relaxed beforehand in r²SCAN+rVV10 in VASP. The learned potential PET-MAD ranked its faces and endings, and with D3 chose the arrangement, and but for magnetic metals and some other magnets set the film's thinning and inner displacements and each slab's far face, which DFT holds as they are. r²SCAN+rVV10 in our DFT code (PAW, 480 eV, dipole correction) relaxed up to 6 Å on each side of the interface, and the same atoms of each slab alone, for up to three pairs of endings. The values are those of the pair with the highest work of separation less the cost of its two cuts, which is the potential's less what the bare slabs gain in DFT. Band edges are those of the unstrained bulk crystals in HSE06, plus any spin–orbit shift from r²SCAN in VASP, lined up by the atoms' potentials in each slab's middle, and followed to the interface along any field there.", "check_against_measurements": {"summary": "The barriers were compared with published measurements on 249 pairs, whatever face was measured and with a pair's two barriers related by its measured gap, and were 0.45 eV off for electrons and 0.53 for holes (root mean square), with the largest misses on wide gaps. Their differences between two substrates under one metal beat predicting none, though for electrons only narrowly without the gaps of over 5 eV, but those between two metals on one substrate didn't: they were 0.44 eV off against 0.38, though 70% of those measured at 0.2 eV or more had the right sign. The works were compared with those of 62 pairs, mostly from liquid drops on ceramics or glass and then raised by 28% (the median by which the solid metals' calculated surface energies exceed their liquids' measured surface tensions), and were 0.76 J/m² too high on average, most of all on nitrides, SiC and diamond, and their differences were worse than predicting none (1.04 against 0.54 J/m²). The dipole is unchecked. Where two metals' barriers were calculated to differ by 0.65 eV or more, the measured difference was typically a third of that, so a ranking of metals is the calculation's, and may not hold in real contacts. The 25 electron barriers that were calculated at 0.6 eV or less, with 1.5 eV or more for holes, were 0.5 eV too low on average. About a fifth of the library was added after this comparison: most of its magnets, ordered alloys and semimetals, every crystal of over 24 atoms, and those with Pr, Nd or a noble gas. Eleven electron barriers with those metals, seven of them Cr's, were then 0.77 eV off, or 0.43 without Cr on BN, which was 2.2 eV too low. Three more were stopped unfinished.", "properties": {"electron barrier": {"bar": "missed, with an error in a change of substrate of 0.63 eV, against a bar of 0.40 and 1.31 for predicting no change", "least_change_taken_as_resolved": "0.65 eV"}, "hole barrier": {"bar": "missed, with an error in a change of substrate of 0.80 eV, against a bar of 0.40 and 1.71 for predicting no change", "least_change_taken_as_resolved": "0.8 eV"}}, "failed": {"a barrier's change between two metals on one substrate": "an error of 0.44 eV, against a bar of 0.40 and 0.38 for predicting no change", "work of separation": "an error in a change of 1.04 J/m², against a bar of 0.45 and 0.54 for predicting no change"}}, "known_limit": "Against measurements of liquid metals on crystals with a gap, this method's works of separation did worse than predicting no change. They are those of ideal, clean faces, and can be many times the measured ones, above all on diamond, SiC and nitrides. Our DFT code often warns that a k-mesh, which is shifted off Γ, lacks the crystal's symmetry. For 107 bulk crystals with that warning, the HSE06 gaps were within 0.1 eV of VASP's. Its effect on the slabs is untested.", "warnings": ["Nothing tests how far the two crystals would react in time, or whether this interface could be grown. Other faces, endings or oxygen contents can give very different values."], "substrate": {"formula": "MgCN2", "space_group": "R-3m", "lattice_lengths_A": [3.243, 3.243, 14.116], "face": "(01-12)", "cells_in_the_ending": 1, "outer_planes_before_relaxing": "N, MgC at 0.5 Å, N at 0.9 Å, N at 2.6 Å", "on_the_relaxed_bare_face": "each element's outermost atom lies at a depth of 0.0 Å for N, 0.3 Å for C and 0.5 Å for Mg", "hse06_gap_eV": 5.03, "r2scan_rvv10_gap_without_spin_orbit_coupling_eV": 4.21, "spin_orbit_coupling_included": false, "bare_ionisation_energy_eV": 6.16, "bare_electron_affinity_eV": 1.13}, "film": {"formula": "Pt3Te4", "space_group": "R-3m", "lattice_lengths_A": [3.997, 3.997, 36.232], "face": "(0001)", "cells_in_the_ending": 1, "outer_planes_before_relaxing": "Te, Pt at 1.2 Å, Pt at 2.7 Å", "on_the_relaxed_bare_face": "each element's outermost atom lies at a depth of 0.0 Å for Te and 1.2 Å for Pt", "note": "The lattice lengths are the unstrained crystal's, and the bare levels the strained film's.", "bare_work_function_eV": 4.8}, "fit": "8 cells of Pt₃Te₄(0001) on 7 of MgCN₂(01-12), with [4-510] along [21-3-2], in 115.0 Å² and 252 atoms; the film is strained by +4.0% and −0.2% in the plane and −2.3% along its normal", "values": {"electron_barrier_eV": 3.59, "hole_barrier_eV": 1.44, "work_of_separation_J_per_m2": 0.31, "shortest_distance_across_A": 3.18, "interface_dipole_eV": 0.08}, "standard_errors": {}, "definitions": {"electron_barrier_eV": "The substrate's conduction edge less the Fermi level.", "hole_barrier_eV": "The Fermi level less the substrate's valence edge.", "work_of_separation_J_per_m2": "The energy to part the interface into two relaxed slabs, with the film still strained.", "shortest_distance_across_A": "The shortest distance between an atom of the substrate and one of the film.", "interface_dipole_eV": "How far joining raises the film's levels against the substrate's, from where a common vacuum level puts them."}, "search": ["the learned potential PET-MAD, with D3's dispersion, relaxed 32 placings of 2 pairs of endings, and has a work of separation of 0.32 J/m² for this one", "MgCN₂ ends, before relaxing and in one cell of its face, in N, MgC at 0.5 Å, N at 0.9 Å, N at 2.6 Å", "Pt₃Te₄ ends, before relaxing and in one cell of its face, in Te, Pt at 1.2 Å, Pt at 2.7 Å"], "other_endings": ["in the same DFT with Pt₃Te₄ ending in Te, Pt at 1.4 Å, Te at 2.8 Å, which ranks 0.02 J/m² behind: electron barrier 3.56 eV, hole barrier 1.47 eV, dipole −0.01 eV and work of separation 0.29 J/m², with a bare work function of 4.69 eV for Pt₃Te₄ and Te–N nearest across (its joined cell's furthest atom, of N, moved 0.26 Å)"], "bonding": "shortest distance across 3.18 Å (Te–N, the film's atom first); contacts within 1.17 times their covalent radii and 0.7 Å of both atoms' shortest: none", "structure": {"cell_A": [[3.243, 10.128, 0.0], [-9.729, 5.064, 0.0], [0.0, 0.0, 43.2]], "symbols": "N Mg C N N Mg C N N Mg C N N Mg C N N Mg C N N Mg C N N Mg C N N Mg C N N Mg C N N Mg C N N Mg C N N Mg C N N Mg C N N Mg C N N Mg C N N Mg C N N Mg C N N Mg C N N Mg C N N Mg C N N Mg C N N Mg C N N Mg C N N Mg C N N Mg C N N Mg C N N Mg C N N Mg C N N Mg C N N Mg C N N Mg C N N Mg C N N Mg C N N Mg C N N Mg C N N Mg C N N Mg C N N Mg C N N Mg C N N Mg C N N Mg C N N Mg C N N Mg C N N Mg C N N Mg C N N Mg C N N Mg C N N Mg C N N Mg C N Te Pt Te Te Pt Pt Te Te Pt Te Te Pt Pt Te Te Pt Te Te Pt Pt Te Te Pt Te Te Pt Pt Te Te Pt Te Te Pt Pt Te Te Pt Te Te Pt Pt Te Te Pt Te Te Pt Pt Te Te Pt Te Te Pt Pt Te", "substrate_atoms": 196, "positions_from_the_learned_potential_A": [[-4.87, 7.54, 7.36], [-3.24, 8.85, 7.8], [-4.86, 6.38, 7.69], [-4.86, 5.2, 8.06], [-3.24, 8.62, 9.94], [-4.87, 10.01, 10.3], [-6.49, 7.47, 10.35], [-6.49, 6.33, 10.76], [-4.86, 9.65, 12.48], [-6.49, 5.98, 12.93], [-4.86, 8.51, 12.93], [-4.86, 7.37, 13.39], [-3.24, 5.62, 15.09], [-4.86, 7.01, 15.54], [-3.24, 9.55, 15.54], [-6.49, 8.41, 16.0], [-4.86, 6.66, 17.7], [-6.49, 8.05, 18.15], [-4.86, 5.52, 18.15], [-4.86, 9.45, 18.61], [-3.24, 7.71, 20.33], [-4.87, 9.09, 20.76], [-6.48, 6.55, 20.76], [-6.48, 5.41, 21.18], [-4.88, 8.82, 23.02], [-6.45, 5.17, 23.34], [-4.85, 7.64, 23.38], [-4.81, 6.48, 23.71], [-4.87, 12.61, 7.36], [-6.49, 3.78, 7.8], [-4.86, 11.44, 7.69], [-4.86, 10.26, 8.06], [-6.49, 3.56, 9.94], [-8.11, 4.95, 10.3], [-6.49, 12.54, 10.35], [-6.49, 11.39, 10.76], [-8.11, 4.58, 12.48], [-6.49, 11.04, 12.93], [-4.86, 13.57, 12.93], [-4.86, 12.43, 13.39], [-3.24, 10.68, 15.09], [-4.86, 12.08, 15.54], [-6.49, 4.48, 15.54], [-6.49, 13.47, 16.0], [-4.86, 11.72, 17.7], [-6.49, 13.12, 18.15], [-4.86, 10.58, 18.15], [-8.11, 4.38, 18.61], [-3.25, 12.78, 20.35], [-4.86, 14.17, 20.79], [-6.49, 11.62, 20.74], [-6.49, 10.47, 21.13], [-4.85, 13.91, 23.08], [-6.5, 10.21, 23.25], [-4.87, 12.71, 23.36], [-4.88, 11.53, 23.62], [-1.62, 7.54, 7.36], [-0.0, 8.85, 7.8], [-1.62, 6.38, 7.69], [-1.62, 5.2, 8.06], [-0.0, 8.62, 9.94], [-1.62, 10.01, 10.3], [-3.24, 7.47, 10.35], [-3.24, 6.33, 10.76], [-1.62, 9.65, 12.48], [-3.24, 5.98, 12.93], [-1.62, 8.51, 12.93], [-1.62, 7.37, 13.39], [-0.0, 5.62, 15.09], [-1.62, 7.01, 15.54], [-0.0, 9.55, 15.54], [-3.24, 8.41, 16.0], [-1.62, 6.66, 17.7], [-3.24, 8.05, 18.15], [-1.62, 5.52, 18.15], [-1.62, 9.45, 18.61], [0.01, 7.71, 20.34], [-1.62, 9.09, 20.77], [-3.24, 6.56, 20.74], [-3.24, 5.41, 21.14], [-1.63, 8.82, 23.05], [-3.22, 5.17, 23.26], [-1.61, 7.64, 23.39], [-1.6, 6.47, 23.72], [-1.62, 12.61, 7.36], [-3.24, 3.78, 7.8], [-1.62, 11.44, 7.69], [-1.62, 10.26, 8.06], [-3.24, 3.56, 9.94], [-4.87, 4.95, 10.3], [-3.24, 12.54, 10.35], [-3.24, 11.39, 10.76], [-4.86, 4.58, 12.48], [-3.24, 11.04, 12.93], [-4.86, 3.44, 12.93], [-1.62, 12.43, 13.39], [-0.0, 10.68, 15.09], [-1.62, 12.08, 15.54], [-3.24, 4.48, 15.54], [-3.24, 13.47, 16.0], [-1.62, 11.72, 17.7], [-3.24, 13.12, 18.15], [-1.62, 10.58, 18.15], [-4.86, 4.38, 18.61], [-3.25, 2.63, 20.33], [-4.87, 4.03, 20.78], [-3.24, 11.62, 20.74], [-3.24, 10.47, 21.13], [-4.84, 3.77, 23.03], [-3.26, 10.22, 23.24], [-4.88, 2.59, 23.36], [-1.67, 11.54, 23.67], [-8.11, 7.54, 7.36], [-6.49, 8.85, 7.8], [-8.11, 6.38, 7.69], [-8.11, 5.2, 8.06], [-6.49, 8.62, 9.94], [-8.11, 10.01, 10.3], [-0.0, 2.41, 10.35], [-0.0, 1.26, 10.76], [-8.11, 9.65, 12.48], [0.0, 0.91, 12.93], [-8.11, 8.51, 12.93], [-8.11, 7.37, 13.39], [-6.49, 5.62, 15.09], [-8.11, 7.01, 15.54], [-6.49, 9.55, 15.54], [0.0, 3.34, 16.0], [-8.11, 6.66, 17.7], [-0.0, 2.99, 18.15], [-8.11, 5.52, 18.15], [-8.11, 9.45, 18.61], [-6.48, 7.7, 20.33], [-8.11, 9.08, 20.76], [-0.0, 1.49, 20.76], [0.0, 0.35, 21.21], [-8.12, 8.82, 22.99], [0.0, 0.12, 23.36], [-8.1, 7.65, 23.38], [-8.07, 6.5, 23.75], [1.62, 7.54, 7.36], [-6.49, 13.91, 7.8], [1.62, 6.38, 7.69], [1.62, 5.2, 8.06], [-6.49, 13.68, 9.94], [1.62, 10.01, 10.3], [-0.0, 7.47, 10.35], [-0.0, 6.33, 10.76], [1.62, 9.65, 12.48], [0.0, 5.98, 12.93], [1.62, 8.51, 12.93], [1.62, 7.37, 13.39], [-6.49, 10.68, 15.09], [1.62, 7.01, 15.54], [-6.49, 14.61, 15.54], [0.0, 8.41, 16.0], [1.62, 6.66, 17.7], [0.0, 8.05, 18.15], [1.62, 5.52, 18.15], [1.62, 9.45, 18.61], [-6.48, 12.78, 20.35], [1.63, 9.1, 20.79], [0.0, 6.56, 20.73], [-0.0, 5.41, 21.13], [1.62, 8.83, 23.07], [-0.0, 5.17, 23.25], [1.63, 7.64, 23.38], [1.63, 6.46, 23.68], [-1.62, 2.48, 7.36], [-0.0, 3.78, 7.8], [-1.62, 1.31, 7.69], [1.62, 10.26, 8.06], [-0.0, 3.56, 9.94], [-1.62, 4.95, 10.3], [-3.24, 2.41, 10.35], [-0.0, 11.39, 10.76], [-1.62, 4.58, 12.48], [0.0, 11.04, 12.93], [-1.62, 3.44, 12.93], [-1.62, 2.3, 13.39], [-0.0, 0.56, 15.09], [-1.62, 1.95, 15.54], [-0.0, 4.48, 15.54], [-3.24, 3.34, 16.0], [-1.62, 1.59, 17.7], [-3.24, 2.99, 18.15], [1.62, 10.58, 18.15], [-1.62, 4.38, 18.61], [-0.0, 2.63, 20.32], [-1.62, 4.02, 20.76], [-0.0, 11.62, 20.75], [0.0, 10.47, 21.17], [-1.61, 3.76, 22.99], [-0.02, 10.24, 23.3], [-1.63, 2.59, 23.38], [-1.65, 1.44, 23.75], [-7.45, 8.68, 35.84], [-5.26, 9.51, 34.47], [-7.13, 10.97, 33.13], [-7.37, 8.64, 30.45], [-5.16, 9.45, 29.27], [-5.42, 7.12, 27.81], [-7.25, 8.59, 26.65], [-1.78, 4.24, 35.84], [0.41, 5.07, 34.47], [-1.46, 6.53, 33.13], [-1.71, 4.21, 30.45], [0.49, 5.01, 29.26], [0.26, 2.69, 27.79], [-1.6, 4.16, 26.66], [-5.02, 11.84, 35.84], [-2.83, 12.67, 34.47], [-4.7, 14.13, 33.13], [-4.92, 11.78, 30.47], [-2.73, 12.62, 29.27], [-2.95, 10.26, 27.85], [-4.82, 11.74, 26.77], [0.65, 7.41, 35.84], [-6.89, 13.3, 34.47], [0.98, 9.7, 33.13], [0.75, 7.34, 30.47], [-6.77, 13.24, 29.31], [-7.04, 10.91, 27.85], [0.83, 7.32, 26.72], [-3.4, 8.04, 35.84], [-1.21, 8.87, 34.47], [-3.08, 10.33, 33.13], [-3.31, 7.99, 30.45], [-1.1, 8.81, 29.29], [-1.38, 6.49, 27.84], [-3.21, 7.94, 26.66], [-0.16, 0.45, 35.84], [-7.7, 6.34, 34.47], [0.17, 2.74, 33.13], [-0.08, 0.42, 30.45], [-7.61, 6.31, 29.26], [-4.61, 14.1, 27.87], [0.03, 0.32, 26.66], [-0.97, 11.21, 35.84], [-2.02, 1.91, 34.47], [-3.89, 3.37, 33.13], [-0.87, 11.17, 30.46], [-1.93, 1.88, 29.25], [1.1, 9.64, 27.88], [-0.74, 11.08, 26.72], [-5.83, 4.88, 35.84], [-3.64, 5.71, 34.47], [-5.51, 7.17, 33.13], [-5.76, 4.84, 30.45], [-3.57, 5.65, 29.26], [-3.81, 3.33, 27.8], [-5.68, 4.79, 26.65]], "relaxed_positions_A": [[-4.87, 7.54, 7.36], [-3.24, 8.85, 7.8], [-4.86, 6.38, 7.69], [-4.86, 5.2, 8.06], [-3.24, 8.62, 9.94], [-4.87, 10.01, 10.3], [-6.49, 7.47, 10.35], [-6.49, 6.33, 10.76], [-4.86, 9.65, 12.48], [-6.49, 5.98, 12.93], [-4.86, 8.51, 12.93], [-4.86, 7.37, 13.39], [-3.24, 5.62, 15.09], [-4.86, 7.01, 15.54], [-3.24, 9.55, 15.54], [-6.49, 8.41, 16.0], [-4.86, 6.66, 17.7], [-6.49, 8.05, 18.15], [-4.86, 5.52, 18.15], [-4.86, 9.45, 18.61], [-3.24, 7.72, 20.33], [-4.87, 9.09, 20.77], [-6.48, 6.56, 20.75], [-6.48, 5.42, 21.18], [-4.88, 8.84, 23.02], [-6.46, 5.18, 23.33], [-4.85, 7.65, 23.38], [-4.82, 6.49, 23.71], [-4.87, 12.61, 7.36], [-6.49, 3.78, 7.8], [-4.86, 11.44, 7.69], [-4.86, 10.26, 8.06], [-6.49, 3.56, 9.94], [-8.11, 4.95, 10.3], [-6.49, 12.54, 10.35], [-6.49, 11.39, 10.76], [-8.11, 4.58, 12.48], [-6.49, 11.04, 12.93], [-4.86, 13.57, 12.93], [-4.86, 12.43, 13.39], [-3.24, 10.68, 15.09], [-4.86, 12.08, 15.54], [-6.49, 4.48, 15.54], [-6.49, 13.47, 16.0], [-4.86, 11.72, 17.7], [-6.49, 13.12, 18.15], [-4.86, 10.58, 18.15], [-8.11, 4.38, 18.61], [-3.25, 12.78, 20.34], [-4.86, 14.17, 20.8], [-6.49, 11.63, 20.74], [-6.49, 10.47, 21.12], [-4.85, 13.92, 23.06], [-6.5, 10.22, 23.25], [-4.87, 12.73, 23.36], [-4.89, 11.54, 23.63], [-1.62, 7.54, 7.36], [-0.0, 8.85, 7.8], [-1.62, 6.38, 7.69], [-1.62, 5.2, 8.06], [-0.0, 8.62, 9.94], [-1.62, 10.01, 10.3], [-3.24, 7.47, 10.35], [-3.24, 6.33, 10.76], [-1.62, 9.65, 12.48], [-3.24, 5.98, 12.93], [-1.62, 8.51, 12.93], [-1.62, 7.37, 13.39], [0.0, 5.62, 15.09], [-1.62, 7.01, 15.54], [0.0, 9.55, 15.54], [-3.24, 8.41, 16.0], [-1.62, 6.66, 17.7], [-3.24, 8.05, 18.15], [-1.62, 5.52, 18.15], [-1.62, 9.45, 18.61], [0.01, 7.72, 20.34], [-1.62, 9.09, 20.78], [-3.24, 6.56, 20.73], [-3.24, 5.41, 21.14], [-1.62, 8.84, 23.05], [-3.22, 5.18, 23.26], [-1.61, 7.65, 23.39], [-1.6, 6.48, 23.71], [-1.62, 12.61, 7.36], [-3.24, 3.78, 7.8], [-1.62, 11.44, 7.69], [-1.62, 10.26, 8.06], [-3.24, 3.56, 9.94], [-4.87, 4.95, 10.3], [-3.24, 12.54, 10.35], [-3.24, 11.39, 10.76], [-4.86, 4.58, 12.48], [-3.24, 11.04, 12.93], [-4.86, 3.44, 12.93], [-1.62, 12.43, 13.39], [0.0, 10.68, 15.09], [-1.62, 12.08, 15.54], [-3.24, 4.48, 15.54], [-3.24, 13.47, 16.0], [-1.62, 11.72, 17.7], [-3.24, 13.12, 18.15], [-1.62, 10.58, 18.15], [-4.86, 4.38, 18.61], [-3.25, 2.64, 20.32], [-4.86, 4.03, 20.78], [-3.24, 11.62, 20.74], [-3.24, 10.47, 21.13], [-4.84, 3.79, 23.01], [-3.26, 10.23, 23.26], [-4.88, 2.6, 23.36], [-1.68, 11.56, 23.67], [-8.11, 7.54, 7.36], [-6.49, 8.85, 7.8], [-8.11, 6.38, 7.69], [-8.11, 5.2, 8.06], [-6.49, 8.62, 9.94], [-8.11, 10.01, 10.3], [-0.0, 2.41, 10.35], [-0.0, 1.26, 10.76], [-8.11, 9.65, 12.48], [0.0, 0.91, 12.93], [-8.11, 8.51, 12.93], [-8.11, 7.37, 13.39], [-6.49, 5.62, 15.09], [-8.11, 7.01, 15.54], [-6.49, 9.55, 15.54], [0.0, 3.34, 16.0], [-8.11, 6.66, 17.7], [0.0, 2.99, 18.15], [-8.11, 5.52, 18.15], [-8.11, 9.45, 18.61], [-6.48, 7.71, 20.33], [-8.11, 9.08, 20.77], [-0.0, 1.5, 20.76], [0.0, 0.36, 21.2], [-8.12, 8.82, 22.99], [0.0, 0.13, 23.36], [-8.1, 7.65, 23.38], [-8.07, 6.5, 23.76], [1.62, 7.54, 7.36], [-6.49, 13.91, 7.8], [1.62, 6.38, 7.69], [1.62, 5.2, 8.06], [-6.49, 13.68, 9.94], [1.62, 10.01, 10.3], [-0.0, 7.47, 10.35], [-0.0, 6.33, 10.76], [1.62, 9.65, 12.48], [0.0, 5.98, 12.93], [1.62, 8.51, 12.93], [1.62, 7.37, 13.39], [-6.49, 10.68, 15.09], [1.62, 7.01, 15.54], [-6.49, 14.61, 15.54], [0.0, 8.41, 16.0], [1.62, 6.66, 17.7], [0.0, 8.05, 18.15], [1.62, 5.52, 18.15], [1.62, 9.45, 18.61], [-6.48, 12.79, 20.35], [1.63, 9.1, 20.8], [0.0, 6.56, 20.73], [-0.0, 5.41, 21.12], [1.62, 8.85, 23.07], [0.0, 5.17, 23.25], [1.63, 7.65, 23.37], [1.63, 6.47, 23.66], [-1.62, 2.48, 7.36], [-0.0, 3.78, 7.8], [-1.62, 1.31, 7.69], [1.62, 10.26, 8.06], [-0.0, 3.56, 9.94], [-1.62, 4.95, 10.3], [-3.24, 2.41, 10.35], [-0.0, 11.39, 10.76], [-1.62, 4.58, 12.48], [0.0, 11.04, 12.93], [-1.62, 3.44, 12.93], [-1.62, 2.3, 13.39], [0.0, 0.56, 15.09], [-1.62, 1.95, 15.54], [0.0, 4.48, 15.54], [-3.24, 3.34, 16.0], [-1.62, 1.59, 17.7], [-3.24, 2.99, 18.15], [1.62, 10.58, 18.15], [-1.62, 4.38, 18.61], [-0.0, 2.64, 20.32], [-1.62, 4.02, 20.77], [-0.0, 11.62, 20.75], [0.0, 10.48, 21.17], [-1.61, 3.76, 22.98], [-0.01, 10.25, 23.31], [-1.63, 2.6, 23.38], [-1.65, 1.44, 23.76], [-7.48, 8.7, 35.79], [-5.29, 9.53, 34.42], [-7.16, 10.99, 33.08], [-7.37, 8.64, 30.46], [-5.17, 9.45, 29.28], [-5.41, 7.13, 27.84], [-7.25, 8.59, 26.66], [-1.81, 4.27, 35.79], [0.38, 5.1, 34.42], [-1.48, 6.56, 33.08], [-1.71, 4.21, 30.46], [0.48, 5.02, 29.27], [0.27, 2.69, 27.81], [-1.59, 4.15, 26.67], [-5.05, 11.87, 35.79], [-2.86, 12.7, 34.42], [-4.73, 14.16, 33.08], [-4.93, 11.79, 30.5], [-2.74, 12.62, 29.28], [-2.94, 10.25, 27.87], [-4.81, 11.73, 26.8], [0.63, 7.44, 35.79], [-6.91, 13.33, 34.42], [0.95, 9.73, 33.08], [0.73, 7.35, 30.5], [-6.78, 13.24, 29.32], [-7.04, 10.91, 27.87], [0.83, 7.31, 26.74], [-3.43, 8.07, 35.79], [-1.24, 8.9, 34.42], [-3.1, 10.36, 33.08], [-3.32, 7.99, 30.47], [-1.1, 8.81, 29.3], [-1.37, 6.49, 27.86], [-3.21, 7.94, 26.66], [-0.18, 0.48, 35.79], [-7.72, 6.37, 34.42], [0.14, 2.77, 33.08], [-0.09, 0.43, 30.46], [-7.61, 6.32, 29.27], [-4.61, 14.1, 27.88], [0.03, 0.32, 26.67], [-0.99, 11.24, 35.79], [-2.05, 1.94, 34.42], [-3.92, 3.4, 33.08], [-0.88, 11.17, 30.47], [-1.94, 1.89, 29.26], [1.11, 9.64, 27.9], [-0.73, 11.07, 26.72], [-5.86, 4.91, 35.79], [-3.67, 5.74, 34.42], [-5.54, 7.2, 33.08], [-5.77, 4.84, 30.46], [-3.57, 5.65, 29.27], [-3.81, 3.33, 27.81], [-5.68, 4.78, 26.66]], "largest_force_eV_per_A": 0.05}, "run_times": ["structure search with the learned potential PET-MAD and D3 (252 atoms): 688 s on 16 vCPUs (Intel Xeon).", "r²SCAN+rVV10 potentials and edges of a bulk crystal in our DFT code (4 atoms): 4 s on 16 vCPUs (AMD EPYC).", "HSE06 band edges of a bulk crystal in our DFT code (4 atoms): 6 s on 16 vCPUs (AMD EPYC).", "r²SCAN+rVV10 relaxation of a slab in our DFT code, 5 runs (56 to 252 atoms): 73 to 781 s each on 16 vCPUs (AMD EPYC, Intel Xeon).", "r²SCAN+rVV10 single point of a slab in our DFT code, 2 runs (252 atoms): 423 to 522 s each on 60 vCPUs (AMD EPYC, Intel Xeon).", "r²SCAN+rVV10 single point of a slab in our DFT code, 3 runs (56 to 196 atoms): 121 to 273 s each on 16 vCPUs (Intel Xeon)."]}